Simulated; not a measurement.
{"reaction": "TaCp(CO)4 + Al(CH3)3 → Ta(CH3)(CO)4 + Al(CH3)2Cp", "what": "Exchange of ligands in the gas: Cp on Ta changes places with CH3 on the Al of Al(CH3)3.", "abbreviations": {"Cp": "cyclopentadienyl, C5H5"}, "about": "One reaction of two uncharged molecules in the gas. The first is a precursor for atomic layer or chemical vapour deposition, a fragment of one or the product of its earlier exchanges, and the other a co-reactant, etchant, by-product or radical that it may meet. Such reactions run where doses overlap, and are only analogues of those on a surface. The reaction was listed by rule, so the same pair may react faster in another way, and its molecules may never have been made. Each is taken as a monomer, though some, such as BH3 and many of Al's, dimerise. Formulas show which atoms are joined, and no multiple bonds.", "method": {"program": "PySCF 2.15.1, in Gaussian basis sets with density fitting. Elements beyond Kr have scalar-relativistic core potentials, and lighter ones no relativity.", "search": "The learned potential OrbMol-v2 searched each molecule's shapes, conformers and spins. It sought the path from random guesses with the bonds half made, and by drawing the free molecules together, and followed each saddle down on both sides. Isomers of one complex are taken to interconvert freely.", "structures": "The lowest few forms of each molecule and the lowest path's saddles were relaxed in ωB97X-D3(BJ), in def2-TZVP with def2-SVP on C and H. So were that path's intermediates, and the reactants' complex and the deepest one where the potential binds them by over 34 kJ/mol, in one whole spin. That functional also gave the harmonic vibrations (by finite differences), the dipoles, the Mayer bond orders and the Hirshfeld charges, whose free atoms are spherical, spin-restricted Hartree–Fock ones.", "energies": "Single points on those structures in def2-TZVPD, with no counterpoise correction. ωB97M-V is the main method, and each molecule has the spin that is lowest in it. Open shells are unrestricted, and so is a singlet saddle, pair's complex or molecule with a partly filled d shell, where ωB97X-D3(BJ) finds that lower. Those states were tested for stability only in that functional, from which the others start. The d⁰ molecules of Cr, Ru and Os were tested too, unless a doubt says otherwise, but are taken as open shells only where all four functionals prefer that by 8 kJ/mol or more, since exact exchange favours it. Other singlet molecules are restricted and untested. r²SCAN has no exact exchange, and usually puts barriers too low. Spin–orbit coupling is left out, but for the levels of free O, OH and halogen atoms, which are from separate first-order PBE0 runs in our DFT code.", "thermal_terms": "Ideal gases at 1 bar, of rigid rotors with unscaled harmonic vibrations, each in one conformer. The entropy of modes under about 100 cm⁻¹ is damped by Grimme's formula. All the methods share these terms."}, "known_errors": ["Against measurements on small molecules, ωB97M-V missed three of our five marks. Its reaction enthalpies are off by 7 kJ/mol on average (8%) in 27 cases with no transition metal, which passed, and by 20 (24%) in 14 with one, which missed. Its 16 rates of abstraction are off threefold on average, which passed. Its 12 other rates are off twentyfold, and their changes between like cases by 106%, which missed. The worst are its only two of transition metals: Ti(NMe2)4 with NH3 is ten million times too slow, for no known reason, and Fe(CO)4 with H2, which changes spin, 20,000 times too fast. Its 20 activation energies are off by 7 kJ/mol (42%), which missed. In that order CCSD(T), which lacks that Ti case, is off by 6%, 16%, elevenfold, eightfold and 21%. Four more cases have no calculated rate. Nearly all the rates are of silanes and germanes, and none is of Mo, W, Ru, Rh or Ir, nor of an exchange between centres, a silylation, an addition to an oxo or a transfer of O.", "In 47 random cases with a rate, most of them small, a separate search from other random starts gave one over ten times higher in 1 (2%), by 300,000 times, and over ten times lower in 2.", "DFT refines only the potential's lowest saddle for a stage, unless that fails. "], "molecules": {"TaCp(CO)4": {"spin": "singlet", "reacting_bonds": ["Ta–C 2.39 Å, order 0.40; summed over that group's 5 donor atoms, 1.89"], "charges_e": ["Ta +0.17"], "dipole_D": 4.14, "symmetry_number": 1}, "Al(CH3)3": {"spin": "singlet", "reacting_bonds": ["Al–C 1.96 Å, order 1.05"], "dipole_D": 0.01, "symmetry_number": 6}, "Ta(CH3)(CO)4": {"spin": "singlet", "reacting_bonds": ["Ta–C 2.21 Å, order 0.98"], "charges_e": ["Ta +0.39"], "dipole_D": 1.97, "symmetry_number": 4}, "Al(CH3)2Cp": {"spin": "singlet", "reacting_bonds": ["Al–C 2.26 Å, order 0.42; summed over that group's 5 donor atoms, 1.88"], "charges_e": ["Al +0.50"], "dipole_D": 0.93, "symmetry_number": 1}}, "reaction_enthalpy_at_298_K_kJ_mol": {"ωB97M-V": 230.5, "PW6B95-D3(BJ)": 224.4, "PBE0-D3(BJ)": 220.7, "r²SCAN-D4": 212.6, "range": "17.9 kJ/mol, 8% of their mean size", "signs": "agree"}, "of_which_zero_point_kJ_mol": -5.9, "reaction_entropy_at_298_K_J_mol_K": 18.7, "ωB97M-V_reaction_free_energy_at_1_bar_kJ_mol": {"100 °C": 223.5, "200 °C": 221.4, "300 °C": 219.2, "400 °C": 216.9}, "paths": [{"whole_spin": "singlet", "tries": 88, "path": "The lowest found, which DFT didn't confirm whole, so it has no rate. A lower one may exist.", "stages": [{"no_saddle_in_DFT": "The potential has one between the reactants' complex and the products' complex. DFT converged no saddle from it.", "electronic_energy_of_the_potentials_saddle_over_the_free_reactants_kJ_mol": {"ωB97M-V": 263.3, "PW6B95-D3(BJ)": 246.3, "PBE0-D3(BJ)": 256.7, "r²SCAN-D4": 255.2, "range": "17.0 kJ/mol, 7% of their mean size", "signs": "agree"}}], "lowest_complexes_found": [{"what": "the reactants' complex", "enthalpy_over_the_free_reactants_at_298_K_kJ_mol": {"ωB97M-V": -35.6, "PW6B95-D3(BJ)": -35.0, "PBE0-D3(BJ)": -33.5, "r²SCAN-D4": -35.5, "range": "2.1 kJ/mol, 6% of their mean size", "signs": "agree"}, "entropy_at_298_K_J_mol_K": -175.3, "parting": ["Ta–C 2.38 Å, order 0.41; summed over that group's 5 donor atoms, 1.95", "Al–C 1.97 Å, order 1.04"], "forming": ["Ta–C 4.63 Å, order 0.00", "Al–C 4.53 Å, order 0.00"], "other_bonds_between_the_two": ["O–Al 2.18 Å, order 0.28"], "charge_on_the_first_reactants_atoms_e": 0.23}]}], "run_times": ["search over shapes, conformers and spins, with the learned potential OrbMol-v2, 4 runs (13 to 19 atoms): 26 to 161 s each on 4 vCPUs (AMD EPYC).", "ωB97X-D3(BJ) relaxations and vibrations, and single points in four functionals, in PySCF, 2 runs (13 to 19 atoms): 3,656 to 4,039 s each on 16 vCPUs (AMD EPYC).", "ωB97X-D3(BJ) relaxations and vibrations, and single points in four functionals, in PySCF (13 atoms): 320 s on 4 vCPUs (AMD EPYC).", "ωB97X-D3(BJ) relaxations and vibrations, and single points in four functionals, in PySCF (19 atoms): 802 s on 8 vCPUs (AMD EPYC).", "search for a reaction's path, with the learned potential OrbMol-v2 (32 atoms): 1,588 s on 16 vCPUs (Intel Xeon).", "ωB97X-D3(BJ) saddle search and vibrations, and single points in four functionals, in PySCF (32 atoms): 42,288 s on 32 vCPUs (AMD EPYC).", "ωB97X-D3(BJ) relaxation of a complex, its vibrations, and single points in four functionals, in PySCF (32 atoms): 10,556 s on 32 vCPUs (AMD EPYC)."]}